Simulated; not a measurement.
{"formula": "LuUCu4Si4", "space_group": "P4/mmm", "property": "plasma frequency and Fermi velocity", "method": {"name": "r²SCAN", "program": "The DFT code and BoltzTraP2 26.3.1", "known_error": "In our tests on 28 metals, its plasma frequencies missed the measured ones by 13% in the median and were mostly too high, most of all in the magnets Fe and FeSn, at 1.7 and 2.6 times the measured."}, "notes": ["BoltzTraP2 interpolated the bands from 468 irreducible k-points. The sums over the Fermi surface are at 300 K, without spin–orbit coupling. The plasma frequency is Drude's, unscreened. All electrons are taken to have one mean free path λ, which isn't calculated. Correlations that make electrons heavier are left out.", "In reality an actinide's 5f bands are much changed by spin–orbit coupling and by correlation, which are left out, so these figures are only a rough guide wherever those bands reach the Fermi level.", "These are the figures of the magnetic order that is given, and can change much with that order.", "The remaining notes are on the crystal's structure and ground state.", "A partly filled 5f shell has several states in r²SCAN, and a calculation can end in one that is up to 0.1 eV per atom above the lowest, with another gap and another ranking of the magnetic orders. In our tests, r²SCAN's volumes for metals with moments on uranium ran from 4% too small to 7% too large.", "DFT can miss strong correlation in the 5f bands of uranium, so the real states at the Fermi level may be quite different.", "r²SCAN can give a metal moments that are too large, or that the real one lacks, and can choose the wrong order."], "caution": "The crystal's structure or ground state is in some doubt; see the notes after the results.", "values": {"plasma_frequency_eV": 3.19, "rms_fermi_velocity_1e5_m_per_s": 4.5, "resistivity_times_mean_free_path_1e-16_ohm_m2": 24.5, "lowest_plasma_frequency_eV": 1.87, "highest_plasma_frequency_eV": 3.67, "resistivity_times_mean_free_path_along_best_axis_1e-16_ohm_m2": 19.2, "resistivity_times_mean_free_path_along_worst_axis_1e-16_ohm_m2": 55.5}, "structure": {"cell": {"a": 3.938, "c": 9.945}, "sites": [["Lu", "1a", 0, 0, 0], ["U", "1d", 0.5, 0.5, 0.5], ["Cu", "4i", 0, 0.5, 0.2447], ["Si", "2g", 0, 0, 0.381], ["Si", "2h", 0.5, 0.5, 0.1169]], "relaxed_in": "r²SCAN", "starting_structure": "a guess, made by putting other elements into another crystal's structure, and relaxing or resizing it with learned potentials"}, "ground_state": {"method": "r²SCAN", "program": "dft", "energy_above_hull_meV_per_atom": 0, "magnetic_order": "antiferromagnetic", "kind_of_order_is_decided_in_this_method": false}, "notes_on_the_results": {"notes": ["The plasma frequency is 3.67 eV in the ab plane and 1.87 along c, with a root mean square of 3.19. On their own k-mesh, these sums have 0.30 states per eV and atom at the Fermi level.", "The resistivity times λ is 19.2 × 10⁻¹⁶ Ω m² in the ab plane and 55.5 along c, with a harmonic mean of 24.5.", "The remaining notes are on the crystal's structure and ground state.", "The ground state's moments on uranium are the spins alone, without the orbital moments that spin–orbit coupling brings. The real moments on uranium, and their order, may be quite different, and in many such metals they vanish.", "The magnetic order is undecided, since the lowest states are too close to rank with confidence."]}, "run_times": {"this_property": ["r²SCAN single point with band energies, 11 runs (20 atoms, 400 k-points, spin-polarised): from 50 s (bands at 44 k-points) to 3.6 min (bands at 234 k-points) on 16 vCPUs, summing to 20 min.", "BoltzTraP2, band interpolation and Boltzmann transport, 4 runs (20 atoms): from 6 s (18 bands, 44 irreducible k-points) to 8 s (16 bands, 468 irreducible k-points) on 4 vCPUs (Intel Xeon), summing to 27 s.", "Together these used 5.5 vCPU-hours."]}}